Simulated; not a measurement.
{"formula": "Sr4V2O9", "space_group": "P-3c1", "property": "infrared spectrum", "method": {"name": "r²SCAN, from the harmonic vibrations at Γ and the Born charges", "program": "dft", "known_error": "In our tests of r²SCAN on 200 measured infrared and Raman lines of 41 crystals, half of the frequencies were within 1.6% and nine in ten within 7%, soft ones worst, but no intensity was compared with a measurement."}, "notes": ["By symmetry, the optical modes are 7A1g + 15Eg, seen in Raman spectra alone; 7A2u + 14Eu, seen in infrared spectra alone; and 7A1u + 8A2g, seen in neither.", "Only a few kinds of bond are examined in naming a mode's motion, so it may also stretch others.", "The lines are at their harmonic, transverse frequencies, and a negative one is imaginary. Stability away from Γ wasn't calculated. Intensities are areas, averaged over directions and for a mole of the formula as it's written. A relative one has the largest as 100, and is null where symmetry forbids the line. Brackets give the direction of the field that is absorbed. Only the main shares of the kinetic energy are given.", "The remaining notes are on the crystal's structure and ground state.", "In our tests on thirteen oxides of pentavalent V, the gap in r²SCAN was from 13% narrower than the measured one to 30% wider, and more often wider."], "caution": "Some of these results are doubtful; see the notes after them.", "values": {"infrared_active_lines": 21, "strongest_line_cm-1": null, "as_calculated_for_the_unstable_structure": {"strongest_line_cm-1": 575, "its_intensity_km_per_mol": 5668, "total_intensity_km_per_mol": 14778, "highest_polar_longitudinal_frequency_cm-1": 743, "lines": [{"frequency_cm-1": -61, "symmetry": "Eu (⊥ c)", "relative_intensity": 1, "raman_active": false, "kinetic_energy": "V 43%, Sr 30%, O 28%"}, {"frequency_cm-1": -36, "symmetry": "Eg", "relative_intensity": null, "raman_active": true, "kinetic_energy": "V 49%, O 38%"}, {"frequency_cm-1": 35, "symmetry": "A2u (∥ c)", "relative_intensity": 9, "raman_active": false, "kinetic_energy": "O 51%, Sr 32%, V 17%"}, {"frequency_cm-1": 54, "symmetry": "Eg", "relative_intensity": null, "raman_active": true, "kinetic_energy": "Sr 55%, O 27%, V 17%"}, {"frequency_cm-1": 58, "symmetry": "A2g", "relative_intensity": null, "raman_active": false, "kinetic_energy": "O 48%, V 27%, Sr 25%"}, {"frequency_cm-1": 80, "symmetry": "Eu (⊥ c)", "relative_intensity": 3, "raman_active": false, "kinetic_energy": "Sr 64%, O 34%"}, {"frequency_cm-1": 86, "symmetry": "A1g", "relative_intensity": null, "raman_active": true, "kinetic_energy": "Sr 96%"}, {"frequency_cm-1": 110, "symmetry": "A2g", "relative_intensity": null, "raman_active": false, "kinetic_energy": "Sr 67%, O 20%"}, {"frequency_cm-1": 119, "symmetry": "A2g", "relative_intensity": null, "raman_active": false, "kinetic_energy": "Sr 94%"}, {"frequency_cm-1": 121, "symmetry": "A1u", "relative_intensity": null, "raman_active": false, "kinetic_energy": "Sr 92%"}, {"frequency_cm-1": 122, "symmetry": "Eu (⊥ c)", "relative_intensity": 2, "raman_active": false, "kinetic_energy": "Sr 78%"}, {"frequency_cm-1": 125, "symmetry": "Eg", "relative_intensity": null, "raman_active": true, "kinetic_energy": "Sr 64%, O 35%"}, {"frequency_cm-1": 151, "symmetry": "A2u (∥ c)", "relative_intensity": 5, "raman_active": false, "kinetic_energy": "Sr 92%"}, {"frequency_cm-1": 152, "symmetry": "A1g", "relative_intensity": null, "raman_active": true, "kinetic_energy": "Sr 97%"}, {"frequency_cm-1": 156, "symmetry": "Eu (⊥ c)", "relative_intensity": 0, "raman_active": false, "kinetic_energy": "O 47%, Sr 47%"}, {"frequency_cm-1": 157, "symmetry": "Eg", "relative_intensity": null, "raman_active": true, "kinetic_energy": "Sr 89%"}, {"frequency_cm-1": 161, "symmetry": "A1u", "relative_intensity": null, "raman_active": false, "kinetic_energy": "Sr 97%"}, {"frequency_cm-1": 173, "symmetry": "Eg", "relative_intensity": null, "raman_active": true, "kinetic_energy": "Sr 63%, O 33%"}, {"frequency_cm-1": 203, "symmetry": "A1g", "relative_intensity": null, "raman_active": true, "kinetic_energy": "O 86%", "motion": "bends V₂O₉ groups"}, {"frequency_cm-1": 205, "symmetry": "Eu (⊥ c)", "relative_intensity": 2, "raman_active": false, "kinetic_energy": "Sr 74%"}, {"frequency_cm-1": 205, "symmetry": "Eg", "relative_intensity": null, "raman_active": true, "kinetic_energy": "Sr 70%, O 18%"}, {"frequency_cm-1": 219, "symmetry": "Eu (⊥ c)", "relative_intensity": 25, "raman_active": false, "kinetic_energy": "O 58%, Sr 29%"}, {"frequency_cm-1": 224, "symmetry": "Eg", "relative_intensity": null, "raman_active": true, "kinetic_energy": "O 61%, Sr 26%"}, {"frequency_cm-1": 240, "symmetry": "A1u", "relative_intensity": null, "raman_active": false, "kinetic_energy": "O 78%, V 19%", "motion": "bends V₂O₉ groups"}, {"frequency_cm-1": 251, "symmetry": "A2g", "relative_intensity": null, "raman_active": false, "kinetic_energy": "O 76%, V 18%"}, {"frequency_cm-1": 282, "symmetry": "A2u (∥ c)", "relative_intensity": 0, "raman_active": false, "kinetic_energy": "O 78%, V 17%", "motion": "turns V₂O₉ groups"}, {"frequency_cm-1": 291, "symmetry": "Eg", "relative_intensity": null, "raman_active": true, "kinetic_energy": "O 81%", "motion": "bends V₂O₉ groups"}, {"frequency_cm-1": 300, "symmetry": "Eu (⊥ c)", "relative_intensity": 6, "raman_active": false, "kinetic_energy": "O 80%", "motion": "bends V₂O₉ groups"}, {"frequency_cm-1": 308, "symmetry": "A2g", "relative_intensity": null, "raman_active": false, "kinetic_energy": "O 90%", "motion": "bends V₂O₉ groups"}, {"frequency_cm-1": 308, "symmetry": "A2u (∥ c)", "relative_intensity": 0, "raman_active": false, "kinetic_energy": "O 91%", "motion": "bends V₂O₉ groups"}, {"frequency_cm-1": 317, "symmetry": "A1g", "relative_intensity": null, "raman_active": true, "kinetic_energy": "V 55%, O 44%", "motion": "bends V₂O₉ groups"}, {"frequency_cm-1": 326, "symmetry": "Eg", "relative_intensity": null, "raman_active": true, "kinetic_energy": "O 93%", "motion": "bends V₂O₉ groups"}, {"frequency_cm-1": 328, "symmetry": "A1u", "relative_intensity": null, "raman_active": false, "kinetic_energy": "O 50%, V 46%", "motion": "bends V₂O₉ groups"}, {"frequency_cm-1": 337, "symmetry": "Eu (⊥ c)", "relative_intensity": 10, "raman_active": false, "kinetic_energy": "O 93%", "motion": "bends V₂O₉ groups"}, {"frequency_cm-1": 372, "symmetry": "Eg", "relative_intensity": null, "raman_active": true, "kinetic_energy": "O 93%", "motion": "bends V₂O₉ groups"}, {"frequency_cm-1": 383, "symmetry": "Eu (⊥ c)", "relative_intensity": 14, "raman_active": false, "kinetic_energy": "O 94%", "motion": "bends V₂O₉ groups"}, {"frequency_cm-1": 393, "symmetry": "A2u (∥ c)", "relative_intensity": 40, "raman_active": false, "kinetic_energy": "O 58%, V 36%"}, {"frequency_cm-1": 420, "symmetry": "Eg", "relative_intensity": null, "raman_active": true, "kinetic_energy": "O 85%", "motion": "bends V₂O₉ groups"}, {"frequency_cm-1": 420, "symmetry": "Eu (⊥ c)", "relative_intensity": 6, "raman_active": false, "kinetic_energy": "O 87%", "motion": "bends V₂O₉ groups"}, {"frequency_cm-1": 441, "symmetry": "Eu (⊥ c)", "relative_intensity": 12, "raman_active": false, "kinetic_energy": "O 95%", "motion": "bends V₂O₉ groups"}, {"frequency_cm-1": 443, "symmetry": "Eg", "relative_intensity": null, "raman_active": true, "kinetic_energy": "O 95%", "motion": "bends V₂O₉ groups"}, {"frequency_cm-1": 451, "symmetry": "A1u", "relative_intensity": null, "raman_active": false, "kinetic_energy": "O 79%, V 18%", "motion": "bends V₂O₉ groups"}, {"frequency_cm-1": 460, "symmetry": "A1g", "relative_intensity": null, "raman_active": true, "kinetic_energy": "O 78%, V 20%", "motion": "bends V₂O₉ groups"}, {"frequency_cm-1": 473, "symmetry": "A2g", "relative_intensity": null, "raman_active": false, "kinetic_energy": "O 90%", "motion": "bends V₂O₉ groups"}, {"frequency_cm-1": 518, "symmetry": "A2u (∥ c)", "relative_intensity": 17, "raman_active": false, "kinetic_energy": "O 94%"}, {"frequency_cm-1": 531, "symmetry": "Eg", "relative_intensity": null, "raman_active": true, "kinetic_energy": "O 91%", "motion": "stretches V–O antisymmetrically"}, {"frequency_cm-1": 538, "symmetry": "Eu (⊥ c)", "relative_intensity": 1, "raman_active": false, "kinetic_energy": "O 97%", "motion": "bends V₂O₉ groups"}, {"frequency_cm-1": 546, "symmetry": "Eg", "relative_intensity": null, "raman_active": true, "kinetic_energy": "O 80%, V 19%", "motion": "stretches V–O antisymmetrically"}, {"frequency_cm-1": 557, "symmetry": "Eu (⊥ c)", "relative_intensity": 0, "raman_active": false, "kinetic_energy": "O 74%, V 26%", "motion": "stretches V–O antisymmetrically"}, {"frequency_cm-1": 562, "symmetry": "Eg", "relative_intensity": null, "raman_active": true, "kinetic_energy": "O 63%, V 37%", "motion": "stretches V–O antisymmetrically"}, {"frequency_cm-1": 575, "symmetry": "Eu (⊥ c)", "relative_intensity": 100, "raman_active": false, "kinetic_energy": "O 62%, V 38%", "motion": "stretches V–O antisymmetrically"}, {"frequency_cm-1": 608, "symmetry": "A2g", "relative_intensity": null, "raman_active": false, "kinetic_energy": "O 82%, V 17%", "motion": "stretches V–O"}, {"frequency_cm-1": 623, "symmetry": "A1g", "relative_intensity": null, "raman_active": true, "kinetic_energy": "O 92%", "motion": "stretches V–O symmetrically"}, {"frequency_cm-1": 624, "symmetry": "A1u", "relative_intensity": null, "raman_active": false, "kinetic_energy": "O 92%", "motion": "stretches V–O symmetrically"}, {"frequency_cm-1": 672, "symmetry": "A2u (∥ c)", "relative_intensity": 7, "raman_active": false, "kinetic_energy": "O 100%", "motion": "stretches V–O"}, {"frequency_cm-1": 724, "symmetry": "A2g", "relative_intensity": null, "raman_active": false, "kinetic_energy": "O 91%", "motion": "stretches V–O symmetrically"}, {"frequency_cm-1": 740, "symmetry": "A1u", "relative_intensity": null, "raman_active": false, "kinetic_energy": "O 92%", "motion": "stretches V–O symmetrically"}, {"frequency_cm-1": 743, "symmetry": "A1g", "relative_intensity": null, "raman_active": true, "kinetic_energy": "O 92%", "motion": "stretches V–O symmetrically"}]}}, "structure": {"cell": {"a": 5.773, "c": 14.731}, "sites": [["Sr", "4d", "1/3", "2/3", 0.035], ["Sr", "4d", "1/3", "2/3", 0.2995], ["V", "4c", 0, 0, 0.1499], ["O", "6f", 0.243, 0, 0.25], ["O", "12g", 0.0472, 0.2957, 0.9062]], "relaxed_in": "r²SCAN", "starting_structure": "a guess, made by putting other elements into a known structure and scaling its cell"}, "ground_state": {"method": "r²SCAN", "program": "dft", "energy_above_hull_meV_per_atom": 233, "magnetic_order": "none"}, "notes_on_the_results": {"notes": ["No line or strength counts as a value, since the structure is unstable.", "The Born charges, as means over directions and each element's atoms, are 2.74 for Sr, 4.91 for V and −2.31 for O. A line's dipole needn't follow from the mean Born charges, since their principal values run from 1.48 to 3.05 for Sr and from −4.19 to −1.28 for O.", "An imaginary frequency means that in r²SCAN the crystal would distort along that vibration. Moving the atoms along the vibration at 61i cm⁻¹ would lower the space group to Cc or C2, or further, depending on how its components are combined."]}, "run_times": {"this_property": ["r²SCAN DFPT Γ-point phonons, permittivity and Born charges with their ground state (30 atoms, 50 k-points, further k-points of its own for the field's response): 2.3 min on 16 vCPUs (AMD EPYC)."]}}